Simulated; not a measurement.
{"material": "P6₃/mmc La(0001) on Pa-3 ZnSe₂(100)", "family": "metals on semiconductors and insulators", "design": {"substrate": "ZnSe2", "film": "La", "fit": 1}, "method": "One abrupt interface between two stoichiometric slabs in vacuum, at 0 K, with the film strained to the substrate. Indices are on the axes of each space group's standard setting. Each crystal was relaxed beforehand in r²SCAN+rVV10 in VASP. The learned potential PET-MAD ranked its faces and endings, and with D3 chose the arrangement, and but for magnetic metals and some other magnets set the film's thinning and inner displacements and each slab's far face, which DFT holds as they are. r²SCAN+rVV10 in our DFT code (PAW, 480 eV, dipole correction) relaxed up to 6 Å on each side of the interface, and the same atoms of each slab alone, for up to three pairs of endings. The values are those of the pair with the highest work of separation less the cost of its two cuts, which is the potential's less what the bare slabs gain in DFT. Band edges are those of the unstrained bulk crystals in HSE06, plus any spin–orbit shift from r²SCAN in VASP, lined up by the atoms' potentials in each slab's middle, and followed to the interface along any field there.", "check_against_measurements": {"summary": "The barriers were compared with published measurements on 249 pairs, whatever face was measured and with a pair's two barriers related by its measured gap, and were 0.45 eV off for electrons and 0.53 for holes (root mean square), with the largest misses on wide gaps. Their differences between two substrates under one metal beat predicting none, though for electrons only narrowly without the gaps of over 5 eV, but those between two metals on one substrate didn't: they were 0.44 eV off against 0.38, though 70% of those measured at 0.2 eV or more had the right sign. The works were compared with those of 62 pairs, mostly from liquid drops on ceramics or glass and then raised by 28% (the median by which the solid metals' calculated surface energies exceed their liquids' measured surface tensions), and were 0.76 J/m² too high on average, most of all on nitrides, SiC and diamond, and their differences were worse than predicting none (1.04 against 0.54 J/m²). The dipole is unchecked. Where two metals' barriers were calculated to differ by 0.65 eV or more, the measured difference was typically a third of that, so a ranking of metals is the calculation's, and may not hold in real contacts. The 25 electron barriers that were calculated at 0.6 eV or less, with 1.5 eV or more for holes, were 0.5 eV too low on average. About a fifth of the library was added after this comparison: most of its magnets, ordered alloys and semimetals, every crystal of over 24 atoms, and those with Pr, Nd or a noble gas. Eleven electron barriers with those metals, seven of them Cr's, were then 0.77 eV off, or 0.43 without Cr on BN, which was 2.2 eV too low. Three more were stopped unfinished.", "properties": {"electron barrier": {"bar": "missed, with an error in a change of substrate of 0.63 eV, against a bar of 0.40 and 1.31 for predicting no change", "least_change_taken_as_resolved": "0.65 eV"}, "hole barrier": {"bar": "missed, with an error in a change of substrate of 0.80 eV, against a bar of 0.40 and 1.71 for predicting no change", "least_change_taken_as_resolved": "0.8 eV"}}, "failed": {"a barrier's change between two metals on one substrate": "an error of 0.44 eV, against a bar of 0.40 and 0.38 for predicting no change", "work of separation": "an error in a change of 1.04 J/m², against a bar of 0.45 and 0.54 for predicting no change"}}, "known_limit": "Against measurements of liquid metals on crystals with a gap, this method's works of separation did worse than predicting no change. They are those of ideal, clean faces, and can be many times the measured ones, above all on diamond, SiC and nitrides.", "warnings": ["Nothing tests how far the two crystals would react in time, or whether this interface could be grown. Other faces, endings or oxygen contents can give very different values."], "caution": "Some of these results are doubtful; see the notes after them.", "substrate": {"formula": "ZnSe2", "space_group": "Pa-3", "lattice_lengths_A": [6.28, 6.28, 6.28], "face": "(100)", "cells_in_the_ending": 1, "outer_planes_before_relaxing": "Se₂, Zn₂ at 0.7 Å, Se₂ at 1.4 Å", "on_the_relaxed_bare_face": "each element's outermost atom lies at a depth of 0.0 Å for Se and 1.0 Å for Zn", "hse06_gap_eV": 1.65, "r2scan_rvv10_gap_without_spin_orbit_coupling_eV": 1.12, "spin_orbit_coupling_included": true, "bare_ionisation_energy_eV": 5.35, "bare_electron_affinity_eV": 3.7}, "film": {"formula": "La", "space_group": "P6_3/mmc", "lattice_lengths_A": [3.75, 3.75, 11.956], "face": "(0001)", "cells_in_the_ending": 1, "outer_planes_before_relaxing": "La, La at 3.0 Å", "note": "The lattice lengths are the unstrained crystal's, and the bare levels the strained film's.", "bare_work_function_eV": 3.4}, "fit": "10 cells of La(0001) on 3 of ZnSe₂(100), with [1-100] along [010], in 118.3 Å² and 184 atoms; the film is strained by +0.5% and −3.3% in the plane and +1.8% along its normal", "values": {"electron_barrier_eV": 0.44, "hole_barrier_eV": 1.21, "work_of_separation_J_per_m2": 4.13, "shortest_distance_across_A": 2.96, "interface_dipole_eV": -0.74}, "standard_errors": {}, "definitions": {"electron_barrier_eV": "The substrate's conduction edge less the Fermi level.", "hole_barrier_eV": "The Fermi level less the substrate's valence edge.", "work_of_separation_J_per_m2": "The energy to part the interface into two relaxed slabs, with the film still strained.", "shortest_distance_across_A": "The shortest distance between an atom of the substrate and one of the film.", "interface_dipole_eV": "How far joining raises the film's levels against the substrate's, from where a common vacuum level puts them."}, "search": ["the learned potential PET-MAD, with D3's dispersion, relaxed 32 placings, and has a work of separation of 4.17 J/m² for this one", "ZnSe₂ ends, before relaxing and in one cell of its face, in Se₂, Zn₂ at 0.7 Å, Se₂ at 1.4 Å", "La ends, before relaxing and in one cell of its face, in La, La at 3.0 Å"], "other_endings": [], "bonding": "shortest distance across 2.96 Å (La–Se, the film's atom first); contacts within 1.17 times their covalent radii and 0.7 Å of both atoms' shortest: La–Se 30.4 per nm² at 2.96–3.36 Å", "structure": {"cell_A": [[6.28, 0.0, 0.0], [0.0, 18.84, 0.0], [0.0, 0.0, 48.0]], "symbols": "Se Se Zn Zn Se Se Se Se Zn Zn Se Se Se Se Zn Zn Se Se Se Se Zn Zn Se Se Se Se Zn Zn Se Se Se Se Zn Zn Se Se Se Se Zn Zn Se Se Se Se Zn Zn Se Se Se Se Zn Zn Se Se Se Se Zn Zn Se Se Se Se Zn Zn Se Se Se Se Zn Zn Se Se Se Se Zn Zn Se Se Se Se Zn Zn Se Se Se Se Zn Zn Se Se Se Se Zn Zn Se Se Se Se Zn Zn Se Se Se Se Zn Zn Se Se Se Se Zn Zn Se Se Se Se Zn Zn Se Se Se Se Zn Zn Se Se Se Se Zn Zn Se Se Se Se Zn Zn Se Se Se Se Zn Zn Se Se La La La La La La La La La La La La La La La La La La La La La La La La La La La La La La La La La La La La La La La La", "substrate_atoms": 144, "positions_from_the_learned_potential_A": [[3.84, 3.96, 6.55], [5.58, 0.82, 6.55], [6.07, 3.19, 7.52], [3.36, 0.04, 7.52], [2.44, 2.52, 7.84], [0.7, 5.67, 7.84], [3.85, 5.58, 9.83], [5.58, 2.44, 9.83], [0.07, 18.81, 10.35], [3.08, 3.11, 10.35], [2.45, 0.69, 11.13], [0.69, 3.83, 11.13], [3.82, 3.82, 12.89], [5.6, 0.68, 12.89], [0.0, 3.14, 13.57], [3.14, 0.0, 13.57], [2.46, 2.46, 14.25], [0.68, 5.6, 14.25], [3.82, 5.6, 16.03], [5.6, 2.46, 16.03], [0.0, 0.0, 16.71], [3.14, 3.14, 16.71], [2.46, 0.68, 17.39], [0.68, 3.82, 17.39], [3.82, 3.82, 19.17], [5.6, 0.68, 19.17], [0.0, 3.14, 19.85], [3.14, 0.0, 19.85], [2.46, 2.46, 20.53], [0.68, 5.6, 20.53], [3.82, 5.6, 22.31], [5.6, 2.46, 22.31], [0.0, 0.0, 22.99], [3.14, 3.14, 22.99], [2.46, 0.68, 23.67], [0.68, 3.82, 23.67], [3.83, 3.86, 25.43], [5.57, 0.7, 25.41], [6.25, 3.16, 26.06], [3.16, 0.02, 26.07], [2.49, 2.49, 26.82], [0.64, 5.62, 26.83], [3.43, 5.78, 28.72], [5.95, 2.64, 28.6], [5.72, 0.23, 28.77], [3.64, 3.37, 28.81], [3.08, 2.65, 31.22], [0.13, 5.81, 31.15], [3.84, 10.24, 6.55], [5.58, 7.1, 6.55], [6.07, 9.47, 7.52], [3.36, 6.32, 7.52], [2.44, 8.8, 7.84], [0.7, 11.95, 7.84], [3.85, 11.86, 9.83], [5.58, 8.72, 9.83], [0.07, 6.25, 10.35], [3.08, 9.39, 10.35], [2.45, 6.97, 11.13], [0.69, 10.11, 11.13], [3.82, 10.1, 12.89], [5.6, 6.96, 12.89], [0.0, 9.42, 13.57], [3.14, 6.28, 13.57], [2.46, 8.74, 14.25], [0.68, 11.88, 14.25], [3.82, 11.88, 16.03], [5.6, 8.74, 16.03], [0.0, 6.28, 16.71], [3.14, 9.42, 16.71], [2.46, 6.96, 17.39], [0.68, 10.1, 17.39], [3.82, 10.1, 19.17], [5.6, 6.96, 19.17], [0.0, 9.42, 19.85], [3.14, 6.28, 19.85], [2.46, 8.74, 20.53], [0.68, 11.88, 20.53], [3.82, 11.88, 22.31], [5.6, 8.74, 22.31], [0.0, 6.28, 22.99], [3.14, 9.42, 22.99], [2.46, 6.96, 23.67], [0.68, 10.1, 23.67], [3.85, 10.11, 25.47], [5.58, 7.0, 25.45], [0.01, 9.44, 26.13], [3.15, 6.32, 26.11], [2.52, 8.76, 26.89], [0.64, 11.9, 26.83], [3.41, 12.01, 28.73], [6.04, 8.89, 28.79], [5.73, 6.5, 28.8], [3.74, 9.62, 28.9], [3.26, 8.93, 31.46], [0.14, 12.05, 31.08], [3.84, 16.52, 6.55], [5.58, 13.38, 6.55], [6.07, 15.75, 7.52], [3.36, 12.6, 7.52], [2.44, 15.08, 7.84], [0.7, 18.23, 7.84], [3.85, 18.14, 9.83], [5.58, 15.0, 9.83], [0.07, 12.53, 10.35], [3.08, 15.67, 10.35], [2.45, 13.25, 11.13], [0.69, 16.39, 11.13], [3.82, 16.38, 12.89], [5.6, 13.24, 12.89], [0.0, 15.7, 13.57], [3.14, 12.56, 13.57], [2.46, 15.02, 14.25], [0.68, 18.16, 14.25], [3.82, 18.16, 16.03], [5.6, 15.02, 16.03], [0.0, 12.56, 16.71], [3.14, 15.7, 16.71], [2.46, 13.24, 17.39], [0.68, 16.38, 17.39], [3.82, 16.38, 19.17], [5.6, 13.24, 19.17], [0.0, 15.7, 19.85], [3.14, 12.56, 19.85], [2.46, 15.02, 20.53], [0.68, 18.16, 20.53], [3.82, 18.16, 22.31], [5.6, 15.02, 22.31], [0.0, 12.56, 22.99], [3.14, 15.7, 22.99], [2.46, 13.24, 23.67], [0.68, 16.38, 23.67], [3.83, 16.39, 25.41], [5.57, 13.24, 25.42], [6.25, 15.71, 26.06], [3.16, 12.56, 26.09], [2.48, 15.02, 26.79], [0.63, 18.18, 26.8], [3.41, 18.36, 28.61], [5.95, 15.19, 28.6], [5.7, 12.78, 28.78], [3.66, 15.96, 28.72], [2.99, 15.23, 31.04], [0.01, 18.4, 31.18], [0.53, 17.87, 41.45], [4.79, 17.88, 38.64], [6.04, 18.7, 34.26], [3.1, 18.39, 31.55], [0.53, 2.8, 41.45], [4.79, 2.81, 38.64], [3.46, 5.33, 35.61], [3.33, 2.43, 34.31], [3.67, 0.92, 41.45], [1.65, 0.93, 38.64], [0.49, 2.97, 35.86], [0.01, 2.64, 31.48], [0.53, 6.57, 41.45], [4.79, 6.58, 38.64], [3.82, 8.85, 34.58], [3.16, 5.77, 31.68], [3.67, 4.69, 41.45], [1.65, 4.69, 38.64], [0.75, 7.24, 35.88], [6.03, 5.16, 34.06], [0.53, 10.34, 41.45], [4.79, 10.35, 38.64], [4.0, 12.22, 35.7], [3.22, 12.08, 31.69], [3.67, 8.46, 41.45], [1.65, 8.46, 38.64], [1.02, 10.29, 35.64], [0.18, 8.95, 31.76], [0.53, 14.11, 41.45], [4.79, 14.11, 38.64], [5.43, 15.99, 35.54], [6.19, 15.34, 31.51], [3.67, 12.22, 41.45], [1.65, 12.23, 38.64], [1.52, 14.09, 36.19], [0.06, 12.6, 33.99], [3.67, 15.99, 41.45], [1.65, 16.0, 38.64], [2.51, 18.26, 35.54], [2.97, 15.48, 33.98]], "relaxed_positions_A": [[3.84, 3.96, 6.55], [5.58, 0.82, 6.55], [6.07, 3.19, 7.52], [3.36, 0.04, 7.52], [2.44, 2.52, 7.84], [0.7, 5.67, 7.84], [3.85, 5.58, 9.83], [5.58, 2.44, 9.83], [0.07, 18.81, 10.35], [3.08, 3.11, 10.35], [2.45, 0.69, 11.13], [0.69, 3.83, 11.13], [3.82, 3.82, 12.89], [5.6, 0.68, 12.89], [0.0, 3.14, 13.57], [3.14, 0.0, 13.57], [2.46, 2.46, 14.25], [0.68, 5.6, 14.25], [3.82, 5.6, 16.03], [5.6, 2.46, 16.03], [0.0, 0.0, 16.71], [3.14, 3.14, 16.71], [2.46, 0.68, 17.39], [0.68, 3.82, 17.39], [3.82, 3.82, 19.17], [5.6, 0.68, 19.17], [0.0, 3.14, 19.85], [3.14, 0.0, 19.85], [2.46, 2.46, 20.53], [0.68, 5.6, 20.53], [3.82, 5.6, 22.31], [5.6, 2.46, 22.31], [0.0, 0.0, 22.99], [3.14, 3.14, 22.99], [2.46, 0.68, 23.67], [0.68, 3.82, 23.67], [3.83, 3.85, 25.42], [5.57, 0.71, 25.41], [6.25, 3.15, 26.13], [3.16, 0.01, 26.13], [2.49, 2.49, 26.81], [0.64, 5.62, 26.81], [3.44, 5.75, 28.66], [5.97, 2.63, 28.64], [5.76, 0.21, 28.85], [3.66, 3.32, 28.86], [3.08, 2.66, 31.21], [0.07, 5.81, 31.15], [3.84, 10.24, 6.55], [5.58, 7.1, 6.55], [6.07, 9.47, 7.52], [3.36, 6.32, 7.52], [2.44, 8.8, 7.84], [0.7, 11.95, 7.84], [3.85, 11.86, 9.83], [5.58, 8.72, 9.83], [0.07, 6.25, 10.35], [3.08, 9.39, 10.35], [2.45, 6.97, 11.13], [0.69, 10.11, 11.13], [3.82, 10.1, 12.89], [5.6, 6.96, 12.89], [0.0, 9.42, 13.57], [3.14, 6.28, 13.57], [2.46, 8.74, 14.25], [0.68, 11.88, 14.25], [3.82, 11.88, 16.03], [5.6, 8.74, 16.03], [0.0, 6.28, 16.71], [3.14, 9.42, 16.71], [2.46, 6.96, 17.39], [0.68, 10.1, 17.39], [3.82, 10.1, 19.17], [5.6, 6.96, 19.17], [0.0, 9.42, 19.85], [3.14, 6.28, 19.85], [2.46, 8.74, 20.53], [0.68, 11.88, 20.53], [3.82, 11.88, 22.31], [5.6, 8.74, 22.31], [0.0, 6.28, 22.99], [3.14, 9.42, 22.99], [2.46, 6.96, 23.67], [0.68, 10.1, 23.67], [3.84, 10.12, 25.45], [5.59, 6.99, 25.43], [-0.01, 9.42, 26.18], [3.16, 6.3, 26.14], [2.51, 8.76, 26.85], [0.64, 11.9, 26.81], [3.43, 12.02, 28.71], [6.0, 8.89, 28.73], [5.74, 6.48, 28.82], [3.69, 9.61, 28.91], [3.13, 8.94, 31.3], [0.13, 12.05, 31.08], [3.84, 16.52, 6.55], [5.58, 13.38, 6.55], [6.07, 15.75, 7.52], [3.36, 12.6, 7.52], [2.44, 15.08, 7.84], [0.7, 18.23, 7.84], [3.85, 18.14, 9.83], [5.58, 15.0, 9.83], [0.07, 12.53, 10.35], [3.08, 15.67, 10.35], [2.45, 13.25, 11.13], [0.69, 16.39, 11.13], [3.82, 16.38, 12.89], [5.6, 13.24, 12.89], [0.0, 15.7, 13.57], [3.14, 12.56, 13.57], [2.46, 15.02, 14.25], [0.68, 18.16, 14.25], [3.82, 18.16, 16.03], [5.6, 15.02, 16.03], [0.0, 12.56, 16.71], [3.14, 15.7, 16.71], [2.46, 13.24, 17.39], [0.68, 16.38, 17.39], [3.82, 16.38, 19.17], [5.6, 13.24, 19.17], [0.0, 15.7, 19.85], [3.14, 12.56, 19.85], [2.46, 15.02, 20.53], [0.68, 18.16, 20.53], [3.82, 18.16, 22.31], [5.6, 15.02, 22.31], [0.0, 12.56, 22.99], [3.14, 15.7, 22.99], [2.46, 13.24, 23.67], [0.68, 16.38, 23.67], [3.84, 16.4, 25.41], [5.57, 13.26, 25.41], [6.26, 15.71, 26.13], [3.16, 12.55, 26.16], [2.51, 15.04, 26.8], [0.63, 18.19, 26.81], [3.45, 18.34, 28.64], [5.97, 15.18, 28.64], [5.73, 12.77, 28.81], [3.67, 15.93, 28.81], [3.06, 15.27, 31.13], [0.04, 18.41, 31.22], [0.72, 17.53, 41.49], [4.98, 17.54, 38.68], [5.95, 18.78, 34.35], [3.12, 18.43, 31.62], [0.72, 2.46, 41.49], [4.98, 2.47, 38.68], [3.11, 5.55, 35.62], [3.41, 2.47, 34.36], [3.86, 0.57, 41.49], [1.84, 0.58, 38.68], [0.4, 3.08, 35.61], [0.02, 2.66, 31.62], [0.72, 6.23, 41.49], [4.98, 6.23, 38.68], [3.58, 8.76, 34.38], [3.09, 5.75, 31.63], [3.86, 4.34, 41.49], [1.84, 4.35, 38.68], [0.25, 7.53, 36.06], [5.8, 5.51, 34.08], [0.72, 9.99, 41.49], [4.98, 10.0, 38.68], [4.08, 11.82, 35.73], [3.19, 12.1, 31.74], [3.86, 8.11, 41.49], [1.84, 8.12, 38.68], [1.16, 10.3, 35.49], [0.08, 8.98, 31.74], [0.72, 13.76, 41.49], [4.98, 13.77, 38.68], [5.76, 15.98, 35.66], [6.28, 15.37, 31.61], [3.86, 11.88, 41.49], [1.84, 11.89, 38.68], [1.77, 13.82, 36.01], [-0.01, 12.61, 33.98], [3.86, 15.65, 41.49], [1.84, 15.65, 38.68], [2.62, 18.32, 35.66], [3.27, 15.41, 34.13]], "largest_force_eV_per_A": 0.162}, "notes_on_the_results": {"warnings": ["The joined cell has rearranged, moving an atom of Se in ZnSe₂ by 2.5 Å and an atom of La in La by 2.8 Å, and another search could end elsewhere.", "The crystals have begun to react or mix, and the values include that. These atoms have lost at least half of their shortest bonds to their own crystal, and are bonded to the other: 1 Se of ZnSe₂ (from Se to La) and 5 Se of ZnSe₂ (from Zn to La).", "In the joined cell, through much of the slab of La, some distances between neighbours have changed by about 0.7 Å beyond any strain, so it may no longer have the structure that is named.", "Relaxation hadn't settled in the joined cell (0.16 eV/Å)."]}, "run_times": ["structure search with the learned potential PET-MAD and D3 (184 atoms): 428 s on 16 vCPUs (Intel Xeon).", "r²SCAN+rVV10 potentials and edges of a bulk crystal in our DFT code (12 atoms): 4 s on 16 vCPUs (AMD EPYC).", "HSE06 band edges of a bulk crystal in our DFT code (12 atoms): 35 s on 16 vCPUs (Intel Xeon).", "r²SCAN+rVV10 relaxation of a slab in our DFT code, 3 runs (184 atoms): 8,118 to 10,088 s each on 60 vCPUs (Intel Xeon).", "r²SCAN+rVV10 single point of a slab in our DFT code (184 atoms): 2,745 s on 60 vCPUs (Intel Xeon).", "r²SCAN+rVV10 relaxation of a slab in our DFT code (144 atoms): 338 s on 16 vCPUs (AMD EPYC).", "r²SCAN+rVV10 single point of a slab in our DFT code (144 atoms): 185 s on 16 vCPUs (AMD EPYC).", "r²SCAN+rVV10 relaxation of a slab in our DFT code (40 atoms): 732 s on 16 vCPUs (AMD EPYC).", "r²SCAN+rVV10 single point of a slab in our DFT code (40 atoms): 122 s on 16 vCPUs (AMD EPYC)."]}